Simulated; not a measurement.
{"material": "Fm-3m CaO(100) on P4₂/mnm MgF₂(100)", "family": "junctions of semiconductors and insulators", "design": {"substrate": "MgF2", "film": "CaO", "fit": 1}, "method": "One abrupt interface between two stoichiometric slabs in vacuum, at 0 K, with the film strained to the substrate. Each crystal was relaxed beforehand in r²SCAN+rVV10 in VASP. The learned potential PET-MAD ranked its faces and endings, and with D3 chose the arrangement, and but for a ferromagnet set the film's thinning and inner displacements and each slab's far face, which DFT holds as they are. r²SCAN+rVV10 in our DFT code (PAW, 480 eV, dipole correction) relaxed up to 6 Å on each side of the interface, and the same atoms of each slab alone, for up to three pairs of endings. The values are those of the pair with the highest work of separation less what its two cuts cost in the potential. Band edges are those of the unstrained bulk crystals in HSE06, plus any spin–orbit shift from r²SCAN in VASP, lined up by the atoms' potentials in each slab's middle, and followed to the interface along any field there.", "check_against_measurements": {"summary": "The valence offsets were compared with published measurements on 103 pairs, whatever face was measured, and the conduction offsets on 40, many of them derived from measured gaps. They were 0.91 and 0.93 eV off (root mean square). Half of the valence offsets were within 0.38 eV, but 19 missed by over 1 eV, and the worst by 3.9 eV. Sorted afterwards, those with a face that is said to be made neutral by a partly filled plane, or with a warning of a field, did no better than predicting no change, and those with a gap of over 6 eV were about 1.2 eV off. The work and the dipole are unchecked. About a fifth of the library was added after this comparison: most of its magnets, ordered alloys and semimetals, every crystal of over 24 atoms, and those with Pr, Nd or a noble gas.", "properties": {"valence offset": {"bar": "missed, with a mean error in a change of 0.92 eV, against a bar of 0.35 and 1.76 for predicting no change", "least_change_taken_as_resolved": "0.95 eV"}, "conduction offset": {"bar": "missed, with a mean error in a change of 0.70 eV, against a bar of 0.35 and 1.42 for predicting no change", "least_change_taken_as_resolved": "0.95 eV"}}}, "known_limit": "Our DFT code often warns that a k-mesh, which is shifted off Γ, lacks the crystal's symmetry. For 107 bulk crystals with that warning, the HSE06 gaps were within 0.1 eV of VASP's. Its effect on the slabs is untested.", "warnings": ["Nothing tests whether the two crystals would react, or whether this interface could be grown. Other faces, endings or oxygen contents can give very different values."], "substrate": {"formula": "MgF2", "space_group": "P4_2/mnm", "lattice_lengths_A": [4.586, 4.586, 3.027], "face": "(100)", "cells_in_the_ending": 1, "outer_planes_before_relaxing": "F, Mg at 0.9 Å, F at 1.8 Å, F at 2.3 Å", "hse06_gap_eV": 9.63, "spin_orbit_coupling_included": false, "bare_ionisation_energy_eV": 11.62, "bare_electron_affinity_eV": 1.99}, "film": {"formula": "CaO", "space_group": "Fm-3m", "lattice_lengths_A": [4.793, 4.793, 4.793], "face": "(100)", "cells_in_the_ending": 1, "outer_planes_before_relaxing": "CaO, CaO at 2.4 Å", "hse06_gap_eV": 5.31, "spin_orbit_coupling_included": false, "bare_ionisation_energy_eV": 5.23, "bare_electron_affinity_eV": -0.09}, "fit": "6 cells of CaO(100) on 5 of MgF₂(100), with [01-3] along [012], in 69.4 Å² and 216 atoms; the film is strained by +0.9% and −0.2% in the plane and +0.1% along its normal", "values": {"valence_offset_eV": 5.06, "conduction_offset_eV": 0.74, "work_of_separation_J_per_m2": 0.37, "shortest_distance_across_A": 2.05, "interface_dipole_eV": -1.34, "alignment": "staggered (type II), with the lower conduction edge in MgF₂ and the higher valence edge in CaO"}, "standard_errors": {}, "definitions": {"valence_offset_eV": "The film's valence edge less the substrate's.", "conduction_offset_eV": "The film's conduction edge less the substrate's.", "work_of_separation_J_per_m2": "The energy to part the interface into two relaxed slabs, with the film still strained.", "shortest_distance_across_A": "The shortest distance between an atom of the substrate and one of the film.", "interface_dipole_eV": "How far joining raises the film's levels against the substrate's, from where a common vacuum level puts them."}, "search": ["the learned potential PET-MAD, with D3's dispersion, relaxed 32 placings, and has a work of separation of 0.51 J/m² for this one", "MgF₂ ends, before relaxing and in one cell of its face, in F, Mg at 0.9 Å, F at 1.8 Å, F at 2.3 Å", "CaO ends, before relaxing and in one cell of its face, in CaO, CaO at 2.4 Å"], "other_endings": [], "bonding": "shortest distance across 2.05 Å (O–Mg, the film's atom first); contacts within 1.17 times their covalent radii and 0.7 Å of both atoms' shortest: O–Mg 1.4 per nm² at 2.05 Å, Ca–F 4.3 per nm² at 2.36–2.43 Å, Ca–Mg 1.4 per nm² at 3.53 Å", "structure": {"cell_A": [[-6.053, 4.586, 0.0], [-3.027, -9.173, 0.0], [0.0, 0.0, 50.4]], "symbols": "F Mg F F Mg F F Mg F F Mg F F Mg F F Mg F F Mg F F Mg F F Mg F F Mg F F Mg F F Mg F F Mg F F Mg F F Mg F F Mg F F Mg F F Mg F F Mg F F Mg F F Mg F F Mg F F Mg F F Mg F F Mg F F Mg F F Mg F F Mg F F Mg F F Mg F F Mg F F Mg F F Mg F F Mg F F Mg F F Mg F F Mg F F Mg F F Mg F F Mg F Ca O Ca O Ca O Ca O Ca O Ca O Ca O Ca O Ca O Ca O Ca O Ca O Ca O Ca O Ca O Ca O Ca O Ca O Ca O Ca O Ca O Ca O Ca O Ca O Ca O Ca O Ca O Ca O Ca O Ca O Ca O Ca O Ca O Ca O Ca O Ca O Ca O Ca O Ca O Ca O Ca O Ca O Ca O Ca O Ca O Ca O Ca O Ca O", "substrate_atoms": 120, "positions_from_the_learned_potential_A": [[-6.05, -2.95, 6.5], [-4.54, -2.35, 7.48], [-6.05, -1.28, 8.33], [-4.54, -3.63, 8.94], [-6.05, -4.58, 9.82], [-4.54, -0.93, 10.71], [-6.05, -3.21, 11.23], [-4.54, -2.29, 12.13], [-6.05, -1.39, 13.03], [-4.54, -3.68, 13.52], [-6.05, -4.59, 14.42], [-4.54, -0.9, 15.33], [-6.05, -3.2, 15.81], [-4.54, -2.29, 16.72], [-6.05, -1.39, 17.62], [-4.54, -3.68, 18.1], [-6.05, -4.59, 19.01], [-4.55, -0.9, 19.95], [-6.08, -3.23, 20.48], [-4.55, -2.31, 21.31], [-6.03, -1.37, 22.31], [-4.54, -3.62, 22.79], [-6.09, -4.64, 23.65], [-4.46, -0.25, 24.78], [-6.05, 1.64, 6.5], [-4.54, 2.24, 7.48], [-6.05, 3.31, 8.33], [-4.54, 0.95, 8.94], [-6.05, 0.0, 9.82], [-7.57, -5.51, 10.71], [-6.05, 1.37, 11.23], [-4.54, 2.29, 12.13], [-6.05, 3.2, 13.03], [-4.54, 0.9, 13.52], [-6.05, 0.0, 14.42], [-7.57, -5.49, 15.33], [-6.05, 1.39, 15.81], [-4.54, 2.29, 16.72], [-6.05, 3.2, 17.62], [-4.54, 0.9, 18.1], [-6.05, 0.0, 19.01], [-7.56, -5.48, 19.93], [-6.06, 1.36, 20.43], [-4.53, 2.29, 21.26], [-6.03, 3.2, 22.17], [-4.52, 0.96, 22.69], [-6.01, 0.06, 23.66], [-7.63, -5.34, 24.65], [-3.03, -2.95, 6.5], [-1.51, -2.35, 7.48], [-3.03, -1.28, 8.33], [-1.51, -3.63, 8.94], [-3.03, -4.58, 9.82], [-1.51, -0.93, 10.71], [-3.03, -3.21, 11.23], [-1.51, -2.29, 12.13], [-3.03, -1.39, 13.03], [-1.51, -3.68, 13.52], [-3.03, -4.59, 14.42], [-1.51, -0.9, 15.33], [-3.03, -3.2, 15.81], [-1.51, -2.29, 16.72], [-3.03, -1.39, 17.62], [-1.51, -3.68, 18.1], [-3.03, -4.59, 19.01], [-1.51, -0.9, 19.94], [-3.04, -3.23, 20.45], [-1.52, -2.31, 21.29], [-3.05, -1.38, 22.2], [-1.52, -3.57, 22.84], [-3.02, -4.62, 23.71], [-1.54, -0.91, 24.45], [-3.03, 1.64, 6.5], [-4.54, -6.94, 7.48], [-6.05, -5.86, 8.33], [-1.51, 0.95, 8.94], [-3.03, 0.0, 9.82], [-4.54, -5.51, 10.71], [-3.03, 1.37, 11.23], [-4.54, -6.88, 12.13], [-6.05, -5.97, 13.03], [-1.51, 0.9, 13.52], [-3.03, 0.0, 14.42], [-4.54, -5.49, 15.33], [-3.03, 1.39, 15.81], [-4.54, -6.88, 16.72], [-6.05, -5.97, 17.62], [-1.51, 0.9, 18.1], [-3.03, 0.0, 19.01], [-4.54, -5.48, 19.97], [-2.99, 1.37, 20.45], [-4.53, -6.86, 21.33], [-6.06, -5.97, 22.26], [-1.49, 1.03, 22.87], [-3.0, -0.05, 23.57], [-4.59, -5.01, 24.79], [-3.03, -7.53, 6.5], [-7.57, -2.35, 7.48], [-3.03, -5.86, 8.33], [-7.57, -3.63, 8.94], [-3.03, -9.17, 9.82], [-7.57, -0.93, 10.71], [-3.03, -7.8, 11.23], [-7.57, -2.29, 12.13], [-3.03, -5.97, 13.03], [-7.57, -3.68, 13.52], [0.0, 0.0, 14.42], [-7.57, -0.9, 15.33], [-3.03, -7.78, 15.81], [-7.57, -2.29, 16.72], [-3.03, -5.97, 17.62], [-7.57, -3.68, 18.1], [0.0, 0.0, 19.01], [-7.57, -0.9, 19.97], [-3.02, -7.81, 20.49], [-7.56, -2.27, 21.36], [-3.03, -5.96, 22.32], [-7.59, -3.59, 22.87], [-6.08, 4.46, 23.6], [-7.48, -0.63, 24.69], [-1.44, -0.25, 43.9], [-5.22, 3.57, 43.87], [-5.22, 3.58, 41.54], [-1.44, -0.25, 41.53], [-1.44, -0.25, 39.15], [-5.22, 3.58, 39.15], [-5.22, 3.58, 36.75], [-1.44, -0.25, 36.75], [-1.44, -0.25, 34.36], [-5.22, 3.58, 34.36], [-5.22, 3.58, 31.96], [-1.44, -0.25, 31.96], [-1.44, -0.24, 29.57], [-5.22, 3.58, 29.58], [-5.2, 3.58, 27.13], [-1.44, -0.21, 27.28], [-2.95, -4.83, 43.9], [-6.74, -1.01, 43.87], [-6.74, -1.01, 41.54], [-2.95, -4.83, 41.53], [-2.95, -4.83, 39.15], [-6.74, -1.01, 39.15], [-6.74, -1.01, 36.75], [-2.95, -4.83, 36.75], [-2.95, -4.83, 34.36], [-6.74, -1.01, 34.36], [-6.74, -1.01, 31.96], [-2.95, -4.83, 31.96], [-2.94, -4.83, 29.58], [-6.74, -1.01, 29.59], [-6.76, -1.01, 27.13], [-2.95, -4.81, 27.31], [-4.47, -1.78, 43.9], [-2.2, -2.54, 43.87], [-2.2, -2.54, 41.54], [-4.47, -1.77, 41.53], [-4.47, -1.77, 39.15], [-2.2, -2.54, 39.15], [-2.2, -2.54, 36.75], [-4.47, -1.77, 36.75], [-4.47, -1.77, 34.36], [-2.2, -2.54, 34.36], [-2.2, -2.54, 31.96], [-4.47, -1.77, 31.96], [-4.48, -1.78, 29.57], [-2.19, -2.53, 29.6], [-2.19, -2.5, 27.23], [-4.46, -1.82, 27.29], [-5.98, 1.28, 43.9], [-3.71, 0.52, 43.87], [-3.71, 0.52, 41.54], [-5.98, 1.28, 41.53], [-5.98, 1.28, 39.15], [-3.71, 0.52, 39.15], [-3.71, 0.52, 36.75], [-5.98, 1.28, 36.75], [-5.98, 1.28, 34.36], [-3.71, 0.52, 34.36], [-3.71, 0.52, 31.96], [-5.98, 1.28, 31.96], [-5.98, 1.28, 29.55], [-3.72, 0.51, 29.59], [-3.74, 0.49, 27.18], [-6.0, 1.29, 27.22], [-5.98, -6.36, 43.9], [-3.71, -7.13, 43.87], [-3.71, -7.13, 41.54], [-5.98, -6.36, 41.53], [-5.98, -6.36, 39.15], [-3.71, -7.13, 39.15], [-3.71, -7.13, 36.75], [-5.98, -6.36, 36.75], [-5.98, -6.36, 34.36], [-3.71, -7.13, 34.36], [-3.71, -7.13, 31.96], [-5.98, -6.36, 31.96], [-5.99, -6.37, 29.57], [-3.7, -7.12, 29.6], [-3.73, -7.11, 27.25], [-5.99, -6.4, 27.29], [-7.49, -3.31, 43.9], [-5.22, -4.07, 43.87], [-5.22, -4.07, 41.54], [-7.49, -3.3, 41.53], [-7.49, -3.3, 39.15], [-5.22, -4.07, 39.15], [-5.22, -4.07, 36.75], [-7.49, -3.3, 36.75], [-7.49, -3.3, 34.36], [-5.22, -4.07, 34.36], [-5.22, -4.07, 31.96], [-7.49, -3.3, 31.96], [-7.49, -3.31, 29.54], [-5.23, -4.08, 29.6], [-5.19, -4.1, 27.2], [-7.49, -3.3, 27.21]], "relaxed_positions_A": [[-6.05, -2.95, 6.5], [-4.54, -2.35, 7.48], [-6.05, -1.28, 8.33], [-4.54, -3.63, 8.94], [-6.05, -4.58, 9.82], [-4.54, -0.93, 10.71], [-6.05, -3.21, 11.23], [-4.54, -2.29, 12.13], [-6.05, -1.39, 13.03], [-4.54, -3.68, 13.52], [-6.05, -4.59, 14.42], [-4.54, -0.9, 15.33], [-6.05, -3.2, 15.81], [-4.54, -2.29, 16.72], [-6.05, -1.39, 17.62], [-4.54, -3.68, 18.1], [-6.05, -4.59, 19.01], [-4.54, -0.94, 19.9], [-6.09, -3.24, 20.48], [-4.56, -2.35, 21.35], [-6.01, -1.27, 22.16], [-4.66, -3.49, 22.97], [-6.1, -4.67, 23.55], [-4.41, -0.18, 24.72], [-6.05, 1.64, 6.5], [-4.54, 2.24, 7.48], [-6.05, 3.31, 8.33], [-4.54, 0.95, 8.94], [-6.05, 0.0, 9.82], [-7.57, -5.51, 10.71], [-6.05, 1.37, 11.23], [-4.54, 2.29, 12.13], [-6.05, 3.2, 13.03], [-4.54, 0.9, 13.52], [-6.05, 0.0, 14.42], [-7.57, -5.49, 15.33], [-6.05, 1.39, 15.81], [-4.54, 2.29, 16.72], [-6.05, 3.2, 17.62], [-4.54, 0.9, 18.1], [-6.05, 0.0, 19.01], [-7.57, -5.52, 19.85], [-6.08, 1.33, 20.44], [-4.52, 2.28, 21.2], [-6.03, 3.21, 22.1], [-4.47, 0.99, 22.63], [-5.96, 0.07, 23.56], [-7.64, -5.37, 24.55], [-3.03, -2.95, 6.5], [-1.51, -2.35, 7.48], [-3.03, -1.28, 8.33], [-1.51, -3.63, 8.94], [-3.03, -4.58, 9.82], [-1.51, -0.93, 10.71], [-3.03, -3.21, 11.23], [-1.51, -2.29, 12.13], [-3.03, -1.39, 13.03], [-1.51, -3.68, 13.52], [-3.03, -4.59, 14.42], [-1.51, -0.9, 15.33], [-3.03, -3.2, 15.81], [-1.51, -2.29, 16.72], [-3.03, -1.39, 17.62], [-1.51, -3.68, 18.1], [-3.03, -4.59, 19.01], [-1.51, -0.95, 19.92], [-3.04, -3.27, 20.48], [-1.54, -2.37, 21.37], [-3.06, -1.36, 22.14], [-1.5, -3.55, 23.01], [-2.93, -4.86, 24.35], [-1.54, -0.98, 24.34], [-3.03, 1.64, 6.5], [-4.54, -6.94, 7.48], [-6.05, -5.86, 8.33], [-1.51, 0.95, 8.94], [-3.03, 0.0, 9.82], [-4.54, -5.51, 10.71], [-3.03, 1.37, 11.23], [-4.54, -6.88, 12.13], [-6.05, -5.97, 13.03], [-1.51, 0.9, 13.52], [-3.03, 0.0, 14.42], [-4.54, -5.49, 15.33], [-3.03, 1.39, 15.81], [-4.54, -6.88, 16.72], [-6.05, -5.97, 17.62], [-1.51, 0.9, 18.1], [-3.03, 0.0, 19.01], [-4.53, -5.49, 19.92], [-2.95, 1.37, 20.41], [-4.49, -6.8, 21.37], [-6.09, -5.92, 22.11], [-1.48, 1.05, 22.86], [-2.98, -0.03, 23.49], [-4.73, -5.53, 24.54], [-3.03, -7.53, 6.5], [-7.57, -2.35, 7.48], [-3.03, -5.86, 8.33], [-7.57, -3.63, 8.94], [-3.03, -9.17, 9.82], [-7.57, -0.93, 10.71], [-3.03, -7.8, 11.23], [-7.57, -2.29, 12.13], [-3.03, -5.97, 13.03], [-7.57, -3.68, 13.52], [0.0, 0.0, 14.42], [-7.57, -0.9, 15.33], [-3.03, -7.78, 15.81], [-7.57, -2.29, 16.72], [-3.03, -5.97, 17.62], [-7.57, -3.68, 18.1], [0.0, 0.0, 19.01], [-7.58, -0.92, 19.92], [-3.01, -7.78, 20.48], [-7.58, -2.21, 21.4], [-3.01, -5.9, 22.38], [-7.61, -3.59, 22.81], [-6.08, 4.46, 23.53], [-7.18, -1.02, 24.53], [-1.46, -0.18, 43.6], [-5.24, 3.64, 43.57], [-5.24, 3.64, 41.24], [-1.46, -0.18, 41.23], [-1.46, -0.18, 38.85], [-5.24, 3.64, 38.85], [-5.24, 3.64, 36.45], [-1.46, -0.18, 36.45], [-1.46, -0.18, 34.05], [-5.24, 3.64, 34.05], [-5.24, 3.64, 31.65], [-1.46, -0.18, 31.65], [-1.46, -0.18, 29.28], [-5.25, 3.65, 29.28], [-5.2, 3.62, 26.88], [-1.46, -0.1, 26.99], [-2.97, -4.77, 43.6], [-6.76, -0.95, 43.57], [-6.76, -0.95, 41.24], [-2.97, -4.77, 41.23], [-2.97, -4.77, 38.85], [-6.76, -0.95, 38.85], [-6.76, -0.95, 36.45], [-2.97, -4.77, 36.45], [-2.97, -4.77, 34.05], [-6.76, -0.95, 34.05], [-6.76, -0.95, 31.65], [-2.97, -4.77, 31.65], [-2.96, -4.75, 29.3], [-6.8, -0.94, 29.24], [-6.7, -0.98, 26.83], [-2.95, -4.64, 26.39], [-4.49, -1.71, 43.6], [-2.22, -2.48, 43.57], [-2.22, -2.48, 41.24], [-4.49, -1.71, 41.23], [-4.49, -1.71, 38.85], [-2.22, -2.48, 38.85], [-2.22, -2.48, 36.45], [-4.49, -1.71, 36.45], [-4.49, -1.71, 34.05], [-2.22, -2.48, 34.05], [-2.22, -2.48, 31.65], [-4.49, -1.71, 31.65], [-4.49, -1.72, 29.28], [-2.22, -2.5, 29.24], [-2.19, -2.37, 26.82], [-4.49, -1.79, 27.02], [-6.0, 1.34, 43.6], [-3.73, 0.58, 43.57], [-3.73, 0.58, 41.24], [-6.0, 1.35, 41.23], [-6.0, 1.35, 38.85], [-3.73, 0.58, 38.85], [-3.73, 0.58, 36.45], [-6.0, 1.35, 36.45], [-6.0, 1.35, 34.05], [-3.73, 0.58, 34.05], [-3.73, 0.58, 31.65], [-6.0, 1.35, 31.65], [-6.01, 1.35, 29.25], [-3.74, 0.57, 29.29], [-3.77, 0.58, 26.93], [-6.02, 1.35, 26.93], [-6.0, -6.3, 43.6], [-3.73, -7.06, 43.57], [-3.73, -7.06, 41.24], [-6.0, -6.3, 41.23], [-6.0, -6.3, 38.85], [-3.73, -7.06, 38.85], [-3.73, -7.06, 36.45], [-6.0, -6.3, 36.45], [-6.0, -6.3, 34.05], [-3.73, -7.06, 34.05], [-3.73, -7.06, 31.65], [-6.0, -6.3, 31.65], [-6.01, -6.31, 29.3], [-3.71, -7.02, 29.24], [-3.79, -7.09, 26.9], [-6.0, -6.33, 27.05], [-7.51, -3.24, 43.6], [-5.24, -4.01, 43.57], [-5.24, -4.0, 41.24], [-7.51, -3.24, 41.23], [-7.51, -3.24, 38.85], [-5.24, -4.0, 38.85], [-5.24, -4.0, 36.45], [-7.51, -3.24, 36.45], [-7.51, -3.24, 34.05], [-5.24, -4.0, 34.05], [-5.24, -4.0, 31.65], [-7.51, -3.24, 31.65], [-7.52, -3.24, 29.25], [-5.21, -4.03, 29.26], [-5.25, -4.02, 26.91], [-7.52, -3.24, 26.92]], "largest_force_eV_per_A": 0.047}, "run_times": ["structure search with the learned potential PET-MAD and D3 (216 atoms): 369 s on 16 vCPUs (AMD EPYC).", "r²SCAN+rVV10 potentials and edges of a bulk crystal in our DFT code, 2 runs (2 to 6 atoms): 3 to 4 s each on 16 vCPUs (AMD EPYC).", "HSE06 band edges of a bulk crystal in our DFT code, 2 runs (2 to 6 atoms): 5 to 9 s each on 16 vCPUs (AMD EPYC, Intel Xeon).", "r²SCAN+rVV10 relaxation of a slab in our DFT code, 3 runs (96 to 216 atoms): 59 to 2,538 s each on 16 vCPUs (AMD EPYC, Intel Xeon).", "r²SCAN+rVV10 single point of a slab in our DFT code, 3 runs (96 to 216 atoms): 24 to 243 s each on 16 vCPUs (AMD EPYC, Intel Xeon)."]}